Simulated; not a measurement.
{"series": "Selective deposition: Ru(EtCp)₂ [bis(ethylcyclopentadienyl)ruthenium] on a layer of BuNH₂ [butylamine] on each surface", "what_changes": "the surface", "about": "These values are gathered from the members' own records, and the series may have further members that aren't given here. A pair of members is compared in the methods that have both. The methods disagree on it if two put it in opposite orders, each by more than any stated margin, and it's otherwise too close to tell if one is within that margin. Signs are counted likewise. A percentage is null where the mean size is within the margin. Agreement between methods doesn't show that they're right.", "quantities": [{"quantity": "the whole precursor's adsorption energy on the full layer, in eV", "methods_and_checks": ["Plane-wave PAW DFT on slabs in the DFT code. Learned potentials proposed the structures, r²SCAN+rVV10 converged them, and any other method is a single point on those. Energies have no zero-point terms. Each member has the fastest of its searched reactions, by transition-state theory at 250 °C and 10 Pa, so the sort can change along the series. A product can fall back until its by-product leaves, or until a further step uses it up, which is assumed to take a second. An H atom that splits off an arriving molecule on a metal is assumed not to return. The layer is one packing in a small periodic cell, on an ideal slab, and a missing molecule repeats in every cell. A real layer has a range of gaps, and boundaries and dirt, and can spread aside to make room. A co-reactant can also change it, as by hydrolysing a silane's remaining ligands. So these numbers don't say whether a real film grows. No barrier in a layer has been checked against a measurement. Forty cases on layers were searched again, from another seed and with twice the effort. In r²SCAN+rVV10, 76 bound states moved by 0.06 eV on average (5% of the binding), and three were lower by 0.2 to 0.9 eV. 126 reactions' tops moved by 0.15 eV (13% of their mean distance from the gas's level): 12 were lower by 0.2 to 1.3 eV, and 14 higher by 0.2 to 1.0. So the fastest rate at 250 °C moved over a hundredfold on 17 of 75 faces. Both searches share their potentials and their rules for sites, and can miss the same path. These are calculated steps on ideal slabs, and no forecast of whether or where a film grows, even where the methods agree. A rule that we built on such steps called 22 of 50 published cases of selective deposition rightly (44%), where always saying “no selectivity” gets 25."], "members": [{"member": "bare Ru(0001)", "r²SCAN+rVV10": -0.91, "rev-vdW-DF2": -0.76, "optB88-vdW": -1.04}]}, {"quantity": "the energy of the fastest reaction's top on the full layer, from the reactants, in eV"}, {"quantity": "the whole precursor's adsorption energy on the layer with one molecule missing, in eV", "methods_and_checks": ["Plane-wave PAW DFT on slabs in the DFT code. Learned potentials proposed the structures, r²SCAN+rVV10 converged them, and any other method is a single point on those. Energies have no zero-point terms. Each member has the fastest of its searched reactions, by transition-state theory at 250 °C and 10 Pa, so the sort can change along the series. A product can fall back until its by-product leaves, or until a further step uses it up, which is assumed to take a second. An H atom that splits off an arriving molecule on a metal is assumed not to return. The layer is one packing in a small periodic cell, on an ideal slab, and a missing molecule repeats in every cell. A real layer has a range of gaps, and boundaries and dirt, and can spread aside to make room. A co-reactant can also change it, as by hydrolysing a silane's remaining ligands. So these numbers don't say whether a real film grows. No barrier in a layer has been checked against a measurement. Forty cases on layers were searched again, from another seed and with twice the effort. In r²SCAN+rVV10, 76 bound states moved by 0.06 eV on average (5% of the binding), and three were lower by 0.2 to 0.9 eV. 126 reactions' tops moved by 0.15 eV (13% of their mean distance from the gas's level): 12 were lower by 0.2 to 1.3 eV, and 14 higher by 0.2 to 1.0. So the fastest rate at 250 °C moved over a hundredfold on 17 of 75 faces. Both searches share their potentials and their rules for sites, and can miss the same path. These are calculated steps on ideal slabs, and no forecast of whether or where a film grows, even where the methods agree. A rule that we built on such steps called 22 of 50 published cases of selective deposition rightly (44%), where always saying “no selectivity” gets 25."], "members": [{"member": "bare Ru(0001)", "r²SCAN+rVV10": -1.57, "rev-vdW-DF2": -1.16, "optB88-vdW": -1.21}]}, {"quantity": "the energy of the fastest reaction's top on the layer with one molecule missing, from the reactants, in eV"}]}